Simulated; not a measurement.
{"formula": "CsRbPo4", "space_group": "P4/mmm", "property": "orbital make-up of the electronic states", "method": {"name": "r²SCAN+rVV10, with Löwdin's projections of the states", "program": "our DFT code", "known_error": "In our tests on 61 crystals, our DFT code and VASP agreed within 0.05 eV on a centre and 1 point on a share nine times in ten, but another choice of orbitals often changes a share by 10 to 60% of itself, and typically moves a centre by 0.1 eV, or by 0.3 for an early metal's d and 0.7 for a metal's p."}, "notes": ["Our DFT code projects the states on free atoms' orbitals, made orthogonal by Löwdin's method, and our own script averages over energy, so counts and shares are approximate.", "A shell's centre is the mean energy of the middle 80% of its filled states, over all its element's atoms, and its marks are the means around their 10% and 90% points. Its count includes its share of the bonds, so a formally empty shell has one too.", "Energies are from the Fermi level, and states are counted down to −17 eV. A shell may have gaps between its marks, so its centre is a mean and needn't be a level. Weight in a distant band can pull a mark far out, and the centre too.", "Densities of states are of both spins, and are converged to about 5%, except beside narrow peaks and in dips. Those at the Fermi level are averaged over about 0.1 eV, so beside a steep edge they take in its tail.", "The empty d shells of Cs and Rb aren't projected on, though those of Ca, Sr and Ba are. So the other atoms' figures take in part of that weight, and can read up to about a fifth higher than they would beside one of those three.", "The rest of the states lies in shells that aren't named, such as most elements' outer s, or in no orbital, as between the atoms. Most metals' empty p shells aren't projected on, so their neighbours' counts and shares take in part of that weight.", "These states are calculated without spin–orbit coupling, which would split Cs 5p, Po 6p and Rb 4p.", "The remaining notes are on the crystal's structure and ground state.", "Nearly all the compounds of Po from which the hull is built are copies of like elements' compounds, so a missing competing phase is likelier than usual."], "structure": {"cell": {"a": 4.69, "c": 12.396}, "sites": [["Cs", "1a", 0, 0, 0], ["Rb", "1d", 0.5, 0.5, 0.5], ["Po", "4i", 0, 0.5, 0.2578]], "relaxed_in": "r²SCAN+rVV10", "starting_structure": "a guess, made by putting other elements into another crystal's structure, with its cell estimated from like compounds, by learned potentials and a fit to DFT's volumes"}, "values": {"filled_shells": {"Cs 5p": {"electrons_per_atom": 6.0, "centre_eV": -9.4, "lower_mark_eV": -9.6, "upper_mark_eV": -9.3}, "Rb 4p": {"electrons_per_atom": 6.0, "centre_eV": -11.82, "lower_mark_eV": -12.0, "upper_mark_eV": -11.7}, "Po 6p": {"electrons_per_atom": 4.4, "centre_eV": -2.3, "lower_mark_eV": -4.5, "upper_mark_eV": -0.6}}, "states_at_the_fermi_level_per_eV_per_atom": 0.31, "mean_states_per_eV_per_atom_in_ranges_from_the_fermi_level": {"−1.5 to 0 eV": 0.6, "−0.3 to 0 eV": 0.39, "0 to 0.3 eV": 0.27, "0 to 1.5 eV": 0.26}, "shares_at_the_fermi_level_percent": {"Po 6p": 93, "the rest": 7}, "states_at_the_fermi_level_per_eV_per_atom_of_its_element": {"Po 6p": 0.43}}, "ground_state": {"method": "r²SCAN+rVV10", "program": "our DFT code", "energy_above_hull_meV_per_atom": 45, "magnetic_order": "none"}, "notes_on_the_results": {"notes": ["Within 1.5 eV of the Fermi level the density of states, per eV and atom and averaged over about 0.1 eV, is highest (1.04) at the lower end of that range. Within 1.5 eV of the Fermi level it is lowest (0.25) at +0.35 eV.", "The remaining notes are on the crystal's structure and ground state.", "Spin–orbit coupling takes the ground state's density of states at the Fermi level from 0.31 to 0.38 per eV per atom."]}, "run_times": {"this_property": ["Our DFT code, r²SCAN+rVV10 single point with density of states (6 atoms, 192 k-points, 1,176-point k-mesh for the density of states): 30 s on 16 vCPUs (Intel Xeon)."]}}